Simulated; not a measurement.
{"formula": "InSb4F13", "space_group": "I-4", "property": "effective masses", "method": {"name": "r²SCAN without spin–orbit coupling or phonons, as the bare bands' conductivity masses, averaged over each edge's carriers at 300 K", "program": "The DFT code and BoltzTraP2 26.3.1", "known_error": "We have no test on bands as narrow as its holes', whose masses depend strongly on the functional, and whose real carriers often hop as small polarons, while in our tests the electrons' masses of 12 semiconductors were 8% off HSE06's."}, "notes": ["A carrier's mass is the harmonic mean over directions.", "The distance to the next band is the least at one k-point, among the states within 0.1 eV of the edge.", "A density-of-states mass gives the effective density of states at 300 K, and can lie under the conductivity mass where a band isn't parabolic.", "Spin–orbit coupling on its heavy atoms can change the masses markedly.", "Coordinates of k are in the reciprocal axes of the conventional cell.", "The remaining notes are on the crystal's structure and ground state.", "The gap of a halide in r²SCAN is typically 25 to 35% too narrow, by our tests."], "structure": {"cell": {"a": 9.563, "c": 6.526}, "sites": [["In", "2a", 0, 0, 0], ["Sb", "8g", 0.0228, 0.2999, 0.4968], ["F", "2c", 0, 0.5, 0.25], ["F", "8g", 0.0715, 0.8494, 0.6578], ["F", "8g", 0.082, 0.3686, 0.9022], ["F", "8g", 0.0996, 0.7658, 0.2787]], "relaxed_in": "r²SCAN", "starting_structure": "a guess, made by putting other elements into another crystal's structure, and relaxing or resizing it with learned potentials"}, "values": {"electron_mass_mₑ": 1.4, "electron_masses_by_direction_mₑ": {"in the ab plane": 1.1, "along c": 2.4}, "electron_density_of_states_mass_mₑ": 1.4, "effective_density_of_conduction_states_at_300_K_per_cm3": 4.2e+19, "conduction_bottom_at": "zone-boundary point k = (1, 0, 0)", "distance_to_the_next_conduction_band_eV": 0.32, "hole_mass_mₑ": 15, "hole_masses_by_direction_mₑ": {"in the ab plane": 13, "along c": 20}, "hole_density_of_states_mass_mₑ": 11, "effective_density_of_valence_states_at_300_K_per_cm3": 9.4e+20, "valence_top_at": "Γ", "distance_to_the_next_valence_band_eV": 0.92}, "ground_state": {"method": "r²SCAN", "program": "dft", "energy_above_hull_meV_per_atom": 44, "magnetic_order": "none"}, "run_times": {"this_property": ["r²SCAN single point with band energies (18 atoms, 32 k-points, bands at 31 k-points): 21 s on 4 vCPUs (AMD EPYC).", "r²SCAN single point with band energies, 4 runs (18 atoms, 32 k-points): from 18 s (bands at 87 k-points) to 54 s (bands at 320 k-points) on 16 vCPUs (AMD EPYC), summing to 2.4 min.", "BoltzTraP2, band interpolation and Boltzmann transport (18 atoms, 4 bands, 275 irreducible k-points): 3 s on 4 vCPUs (Intel Xeon).", "Together these used 41 vCPU-minutes."]}}